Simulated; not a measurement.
{"film": "amorphous InGaZnO₄ (cooled at 270 K/ps)", "defect": "an added O₂ molecule", "series": "O₂ molecules in amorphous InGaZnO₄ (cooled at 270 K/ps), from site to site", "method": "Plane-wave PAW DFT in our DFT code, at the one k-point (¼, ¼, ¼) and at the film's own fixed lattice. r²SCAN found the structures, with the middle of a smooth cutoff at 330 eV in the searches and then at 540 eV. HSE06, DD-PBE0 and HISS are single points at those structures, at 510 eV. DD-PBE0 has 1/ε∞ = 0.279 of exact exchange, by the film's calculated ε∞, and HISS is a double range-separated hybrid. An even number of electrons was relaxed without spin, and then tested for a lower magnetic state in r²SCAN, but not in the hybrids. \"HSE06, relaxed\" is no single point, but has each structure converged again in HSE06. At each charge DFT relaxed starting structures about the site. Where a first round of those gave a form of the wanted sort, with an even number of electrons, a learned potential proposed more. The lowest form of that sort was taken, which needn't be the lowest in the cell. Where hops were searched, it then settled, step by step, into any lower minimum that it reaches with its charge kept, either over less than 0.2 eV or, if that minimum is no hop away, by a way no higher than its lowest hop. The film wasn't annealed about it. The two added O stay bonded: as a molecule at 0, a superoxide at −1 and a peroxide at −2. Unlike other even forms, the molecule was relaxed with spin, as a triplet, and has to keep at least 1.4 of its spin of 2 on its own atoms. Two separate added O may lie lower, and so may the charge −4, as two oxide ions. The first starts lay within about 3.5 Å of the chosen O, and were followed wherever they relaxed to. No dispersion correction was added, which would lower a molecule's energy in the film. Its turning and rattling are treated as harmonic vibrations, which is crude in a wide void. A hop moves the defect by over 1.5 Å, or changes which anions are bonded to each other. It keeps its charge all the way, and in r²SCAN has a barrier back of at least 0.15 eV. Ways on which the charge leaves for a band weren't aimed at, and don't count. A hop may only cross the void that it's in, and leaving that can take several times as much, so the lowest doesn't show how mobile it is. It starts beside its cell's widest void, so the barriers to leaving that are probably higher than those between narrower places. Only the triplet's moves to other voids were aimed at, and at most sites only to those in which the molecule has at least 1.6 of its spin. That shuts out narrow voids, and any where it shares its spin with the film's O. A way counts if it keeps 1.4 at every minimum, though it may have less at a saddle. Splitting, or bonding to the film's O as a singlet, may be easier. A hop's barrier is r²SCAN's highest saddle over the start, with no zero-point energy or correction for images. Where it has several, those within 0.1 eV of that one were tested too, and some lower ones, as where its prefactor is large. Its rate adds the waiting time over any of them that lengthens the wait by a quarter or more in some method. An untested one may still be the slowest. A rate is along that one way, and counts no time in any minimum but the start. A hop's end may fall further. A single hop may be undone, so these aren't the activation energies of diffusion. Climbing-image nudged elastic bands (NEBs) ran towards the likeliest neighbouring minima. A saddle was sought at each hump, and any that converged was relaxed down both sides, until saddles, or NEBs with no hump, joined the two ends, or a few rounds had run. The lowest hops found are given, with each sort of end in turn. Rates are from harmonic transition-state theory with quantum modes and no thermal expansion, times Skodje and Truhlar's tunnelling factor for a parabolic barrier. A prefactor is one saddle's rate divided by exp(−barrier/kT), so it includes the zero-point energy, which the barrier leaves out. Every method's rate has r²SCAN's prefactor, in which any other mode within 15 cm⁻¹ of zero counts as 15. The modes are the whole cell's, at the lower cutoff. Structures and charges are r²SCAN's. A way that was still unjoined after a few rounds of NEBs was dropped, unless those put it under every joined hop, in which case more were run. In, Ga and Zn count as bonded to O, F or N within 2.65, 2.35 and 2.5 Å, and to Cl within 0.35 more. Two anions are bonded within 2.1 Å, or 2.3 with Cl. A metal's count of O leaves out an added O₂. Its bond to O is broken or made if it passes that length by 0.15 Å on both sides.", "film's_making": "The film is modelled by 8 cubic, periodic and stoichiometric cells of 168 atoms, with no surface and no hydrogen of their own. A learned potential cooled each from a melt, at 270 K/ps from 1,900 to 700 K, at no pressure. r²SCAN relaxed the cells to zero pressure, though a cube keeps a shear stress of about 1 GPa, and aged them: it put a vacancy (neutral, and +2) or a proton at each O, or a hydride beside each metal atom, relaxed, undid that and relaxed again, and kept any form that was over 0.04 eV lower with no O–O or metal–metal bond. A wider search can still find lower ones. A sputtered or ALD film isn't made so, and its structure may differ.", "known_errors": "At 14 sites of seven such defects in two compositions, r²SCAN's search was repeated with about twice the starts and paths. Two, of F and Cl in an O's place, found lower starts and hadn't ended. Of the others' 14 lowest barriers, eight stayed within 0.05 eV, and six fell, by 3 to 23%, so a lower hop is often missed. Converged again in cells four times as large, in r²SCAN at the lower cutoff, 13 barriers moved by 0.06 eV (root mean square; 4% of their mean), and one of them by about 20%. Another, which moves 26 atoms, didn't converge there. At the same structures, 94 r²SCAN barriers, none of them O₂'s, differed in VASP by 0.05 eV (root mean square; 4% of their mean), and the oxide ion's by 9%. Against the RPA at the same structures, 131 barriers of F, Cl, N₂ and the oxide ion differed by 8% in r²SCAN, 4% in HSE06, 5% in DD-PBE0 and 14% in HISS (root mean squares, over their mean of 1.3 eV). These defects' prefactors weren't tested, and nor was the harmonic approximation.", "lab_check": "We know of no measured barrier or rate that is surely this defect's, so these values are unchecked.", "cell": {"atoms": "In24 Ga24 Zn24 O96", "side_Å": 13.06, "film's_density_g/cm³": 5.75}, "site": "cell 1, site 74, an O that was chosen beside its cell's widest void", "charges": [{"charge": "0", "start": {"it_is": "a triplet O₂ molecule", "bonds": ["O–O at 1.210 Å"], "its_anions": [{"atom": "O", "its_metals_(and_how_many_O_each_has)": "none", "Bader_charge_e": 0.0, "spin": 0.97}, {"atom": "O", "its_metals_(and_how_many_O_each_has)": "In at 2.59 Å (5 O)", "Bader_charge_e": -0.13, "spin": 0.85}]}, "other_charges'_lowest_forms,_with_electrons_at_the_conduction_edge": {"−1": {"away_Å": 0.5, "over_this_start,_with_that_move_but_no_barrier_eV": {"r²SCAN": -0.83, "HSE06": -1.07, "DD-PBE0": -1.48, "HISS": -1.52, "HSE06, relaxed": -1.06}}, "−2": {"away_Å": 1.0, "over_this_start,_with_that_move_but_no_barrier_eV": {"r²SCAN": -0.75, "HSE06": -1.15, "DD-PBE0": -1.98, "HISS": -1.97, "HSE06, relaxed": -1.19}}}, "search": "12 relaxations at neighbouring places, 9 NEBs and 7 saddles, some of which may be the same", "hops": [{"hop": "O₂ moves to another place", "its_move_Å": 2.5, "saddles_on_the_way": 3, "at_the_highest": "a rearrangement on the way", "film's_change": {"furthest_move": "O by 2.66 Å", "move_over_0.5_Å": "10 O, 2 In, 1 Zn and 1 Ga", "bonds_broken": "3 In–O and 3 Zn–O", "bonds_made": "2 In–O, 1 Ga–O and 2 Zn–O"}, "saddle": {"its_unstable_mode_moves_most": "Zn", "bonds": ["O–O at 1.207 Å"], "its_anions": [{"atom": "O", "its_metals_(and_how_many_O_each_has)": "none", "Bader_charge_e": 0.02, "spin": 0.99}, {"atom": "O", "its_metals_(and_how_many_O_each_has)": "In at 2.60 Å (5 O)", "Bader_charge_e": -0.13, "spin": 0.84}], "moving_O's_metals": "Ga at 1.76 Å (4 O), Ga at 1.81 Å (4 O)", "atoms_within_3.5_Å_of_the_moving_O_xyz": "O 0.00 0.00 0.00; Ga -0.35 -1.69 -0.35; Ga -0.02 0.87 1.59; O 0.52 2.35 0.61; Zn 0.09 2.29 -1.24; O 1.34 -2.42 -0.87; O -1.75 -2.05 -1.51; Zn 2.64 -1.04 -1.29; O -1.18 -2.80 0.86; Zn 2.59 1.82 0.13; O 1.25 0.85 2.93; O -1.44 1.28 2.69", "imaginary_wavenumber_cm⁻¹": 62}, "end": {"it_is": "a triplet O₂ molecule", "bonds": ["O–O at 1.212 Å"], "its_anions": [{"atom": "O", "its_metals_(and_how_many_O_each_has)": "none", "Bader_charge_e": 0.01, "spin": 0.99}, {"atom": "O", "its_metals_(and_how_many_O_each_has)": "none", "Bader_charge_e": -0.11, "spin": 0.86}]}, "end_over_the_start_eV": {"r²SCAN": 0.12, "HSE06": -0.09, "DD-PBE0": -0.12, "HISS": -0.2, "HSE06, relaxed": -0.07}, "barrier_eV": {"r²SCAN": 0.32, "HSE06": 0.22, "DD-PBE0": 0.21, "HISS": 0.2, "HSE06, relaxed": 0.25}, "barrier's_range_across_methods": {"eV": 0.12, "percent_of_their_mean": 49}, "zero-point_change_eV": 0.01, "other_saddles_that_slow_it": [{"over_r²SCAN's_highest_eV": {"r²SCAN": -0.01, "HSE06": 0.01, "DD-PBE0": 0.0, "HISS": -0.03}, "imaginary_wavenumber_cm⁻¹": 52, "zero-point_change_eV": 0.02, "prefactor_THz": {"100 °C": 0.9, "250 °C": 1.0, "400 °C": 1.1}}, {"over_r²SCAN's_highest_eV": {"r²SCAN": -0.1, "HSE06": -0.2, "DD-PBE0": -0.22, "HISS": -0.26}, "imaginary_wavenumber_cm⁻¹": 52, "zero-point_change_eV": 0.03, "prefactor_THz": {"100 °C": 0.42, "250 °C": 0.5, "400 °C": 0.53}}], "rates": {"100 °C": {"prefactor_THz": 1.9, "log10_of_the_rate_per_second": {"r²SCAN": 7.6, "HSE06": 8.7, "DD-PBE0": 8.9, "HISS": 9.3, "HSE06, relaxed": 8.4}, "range_in_decades": 1.7}, "250 °C": {"prefactor_THz": 2.0, "log10_of_the_rate_per_second": {"r²SCAN": 8.8, "HSE06": 9.6, "DD-PBE0": 9.8, "HISS": 10.1, "HSE06, relaxed": 9.4}, "range_in_decades": 1.3}, "400 °C": {"prefactor_THz": 2.1, "log10_of_the_rate_per_second": {"r²SCAN": 9.4, "HSE06": 10.1, "DD-PBE0": 10.2, "HISS": 10.5, "HSE06, relaxed": 9.9}, "range_in_decades": 1.0}}, "notes": ["Its rates count the other saddles given too, while the barrier and the prefactor beside them are those of r²SCAN's highest alone. A height over it is from single points at both saddles, as the search left them, with spin. Relaxed HSE06 takes HSE06's.", "Much of the cell rearranges on the way, so its barrier and prefactor may depend strongly on the cell's size."]}], "notes": ["In r²SCAN, HSE06, DD-PBE0, HISS and relaxed HSE06, another charge's lowest form lies under the top of every hop that was found, so it may sooner change its charge in a film that has free electrons. Doing so in place may take more."]}], "note_on_the_runs": "A run of rough relaxations has up to four, with the time of all and the steps of the longest.", "run_times": ["rough r²SCAN relaxations of a search, in our DFT code, 3 runs (170 atoms): 1,561 to 6,091 s each on 8 vCPUs (Intel Xeon).", "rough r²SCAN bands, with their saddles and descents, in our DFT code, 9 runs (170 atoms): 1,304 to 8,925 s each on 8 vCPUs (AMD EPYC, Intel Xeon).", "r²SCAN saddle search and single point, in our DFT code (170 atoms): 717 s on 16 vCPUs (Intel Xeon).", "single points in HSE06, DD-PBE0, HISS, with the search for lower states, in our DFT code, 2 runs (170 atoms): 179 to 233 s each on one H100.", "HSE06 saddle search and single point, in our DFT code (170 atoms): 70 s on one H100.", "r²SCAN relaxation and single point, in our DFT code (170 atoms): 680 s on 16 vCPUs (AMD EPYC).", "HSE06 relaxation and single point, in our DFT code (170 atoms): 91 s on one H100.", "the whole cell's rough r²SCAN force constants, by finite differences, in our DFT code, 4 runs (170 atoms): 323 to 353 s each on one H100.", "single points in r²SCAN, HSE06, DD-PBE0, HISS, with the search for lower states, in our DFT code, 5 runs (170 atoms): 198 to 254 s each on one H100."]}